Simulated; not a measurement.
{"material": "P4mm BaTiO₃(210) on Fm-3m Mg₂Si(111)", "family": "junctions of semiconductors and insulators", "design": {"substrate": "Mg2Si", "film": "BaTiO3", "fit": 1}, "method": "One abrupt interface between two stoichiometric slabs in vacuum, at 0 K, with the film strained to the substrate. The bulk runs that line the slabs up are on that build too, but HSE06's edges are from an earlier one, and keep the places that they have there against the middle of r²SCAN+rVV10's gap. Indices are on the axes of each space group's standard setting. Each crystal was relaxed beforehand in r²SCAN+rVV10 in VASP. The learned potential PET-MAD ranked its faces and endings, and with D3 chose the arrangement, and but for magnetic metals and some other magnets set the film's thinning and inner displacements and each slab's far face, which DFT at first holds as they are. On earlier builds of our DFT code (PAW, 480 eV, dipole correction), r²SCAN+rVV10 first relaxed up to 6 Å on each side of the interface, and the same atoms of each slab alone, for up to three pairs of endings. The reported pair is the one that then had the highest work of separation less the cost of its two cuts, which is the potential's less what the bare slabs gain in DFT. Our DFT code's own optimiser moved every atom of the film, in the joined cell and alone, and the substrate's outer layers in the joined cell. The bare substrate stayed as it was. Band edges are those of the unstrained bulk crystals in HSE06, plus any spin–orbit shift, lined up by the atoms' potentials in each slab's middle, and followed to the interface along any field there. The spin–orbit shifts of BaTiO₃ are from r²SCAN in VASP.", "check_against_measurements": {"summary": "The valence offsets were compared with published measurements on 103 pairs, whatever face was measured, and the conduction offsets on 40, many of them derived from measured gaps. They were 0.91 and 0.93 eV off (root mean square). Half of the valence offsets were within 0.38 eV, but 19 missed by over 1 eV, and the worst by 3.9 eV. Sorted afterwards, those with a face that is said to be made neutral by a partly filled plane, or with a warning of a field, did no better than predicting no change, and those with a gap of over 6 eV were about 1.2 eV off. The work and the dipole are unchecked. About a fifth of the library was added after this comparison: most of its magnets, ordered alloys and semimetals, every crystal of over 24 atoms, and those with Pr, Nd or a noble gas.", "properties": {"valence offset": {"bar": "missed, with a mean error in a change of 0.92 eV, against a bar of 0.35 and 1.76 for predicting no change", "least_change_taken_as_resolved": "0.95 eV"}, "conduction offset": {"bar": "missed, with a mean error in a change of 0.70 eV, against a bar of 0.35 and 1.42 for predicting no change", "least_change_taken_as_resolved": "0.95 eV"}}}, "known_limit": "Our DFT code often warns that a k-mesh, which is shifted off Γ, lacks the crystal's symmetry. For 107 bulk crystals with that warning, the HSE06 gaps were within 0.1 eV of VASP's. Its effect on the slabs is untested.", "warnings": ["Nothing tests how far the two crystals would react in time, or whether this interface could be grown. Other faces, endings or oxygen contents can give very different values."], "caution": "Some of these results are doubtful; see the notes after them.", "substrate": {"formula": "Mg2Si", "space_group": "Fm-3m", "lattice_lengths_A": [6.322, 6.322, 6.322], "face": "(111)", "cells_in_the_ending": 1, "outer_planes_before_relaxing": "Mg, Si at 0.9 Å, Mg at 1.8 Å", "on_the_relaxed_bare_face": "each element's outermost atom lies at a depth of 0.0 Å for Mg and 0.7 Å for Si", "hse06_gap_eV": 0.54, "r2scan_rvv10_gap_without_spin_orbit_coupling_eV": 0.41, "spin_orbit_coupling_included": false, "bare_ionisation_energy_eV": 3.42, "bare_electron_affinity_eV": 2.88}, "film": {"formula": "BaTiO3", "space_group": "P4mm", "lattice_lengths_A": [3.976, 3.976, 4.038], "face": "(210)", "cells_in_the_ending": 1, "outer_planes_before_relaxing": "TiO₂, BaO at 0.9 Å, TiO₂ at 1.8 Å, BaO at 2.7 Å", "on_the_relaxed_bare_face": "each element's outermost atom lies at a depth of 0.0 Å for O, 0.5 Å for Ti and 1.2 Å for Ba", "note": "The lattice lengths are the unstrained crystal's, and the bare levels the strained film's.", "hse06_gap_eV": 3.28, "r2scan_rvv10_gap_without_spin_orbit_coupling_eV": 2.21, "spin_orbit_coupling_included": true, "bare_ionisation_energy_eV": 6.52, "bare_electron_affinity_eV": 3.23}, "fit": "2 cells of BaTiO₃(210) on 4 of Mg₂Si(111), with [001] along [1-21], in 69.2 Å² and 194 atoms; the film is strained by +0.6% and −4.1% in the plane, and started at +2.6% along its normal", "values": {"valence_offset_eV": null, "conduction_offset_eV": null, "work_of_separation_J_per_m2": null, "shortest_distance_across_A": 1.88, "interface_dipole_eV": null, "alignment": null}, "standard_errors": {"valence_offset_eV": null, "conduction_offset_eV": null, "interface_dipole_eV": null}, "definitions": {"valence_offset_eV": "The film's valence edge less the substrate's.", "conduction_offset_eV": "The film's conduction edge less the substrate's.", "work_of_separation_J_per_m2": "The energy to part the interface into two relaxed slabs, with the film still strained.", "shortest_distance_across_A": "The shortest distance between an atom of the substrate and one of the film.", "interface_dipole_eV": "How far joining raises the film's levels against the substrate's, from where a common vacuum level puts them.", "standard_errors": "Rough allowances for a field in a slab, charge in r²SCAN's bands or a semimetal's gap on the k-mesh. They aren't statistical, and leave out the method's own error."}, "search": ["Mg₂Si ends, before relaxing and in one cell of its face, in Mg, Si at 0.9 Å, Mg at 1.8 Å", "BaTiO₃ ends, before relaxing and in one cell of its face, in TiO₂, BaO at 0.9 Å, TiO₂ at 1.8 Å, BaO at 2.7 Å"], "other_endings": ["ranked 0.02 J/m² behind, while the films were nearly rigid, was the pair with BaTiO₃ ending in BaO, TiO₂ at 0.9 Å, BaO at 1.8 Å, TiO₂ at 2.7 Å", "only the first pair of endings had its film freed, so the others' values aren't given", "another pair of endings tied with the first, in that ranking or in the potential's alone"], "bonding": "shortest distance across 1.88 Å (O–Mg, the film's atom first); contacts within 1.17 times their covalent radii and 0.7 Å of both atoms' shortest: O–Mg 7.2 per nm² at 1.88–2.10 Å, Ti–Si 2.9 per nm² at 2.91–3.04 Å", "structure": {"cell_A": [[0.0, 7.743, 0.0], [-8.94, 0.0, 0.0], [0.0, 0.0, 57.6]], "symbols": "Mg Si Mg Mg Si Mg Mg Si Mg Mg Si Mg Mg Si Mg Mg Si Mg Mg Si Mg Mg Si Mg Mg Si Mg Mg Si Mg Mg Si Mg Mg Si Mg Mg Si Mg Mg Si Mg Mg Si Mg Mg Si Mg Mg Si Mg Mg Si Mg Mg Si Mg Mg Si Mg Mg Si Mg Mg Si Mg Mg Si Mg Mg Si Mg Mg Si Mg Mg Si Mg Mg Si Mg Mg Si Mg Ba O Ti O O Ba O Ti O O Ba O Ti O O Ba O Ti O O Ba O Ti O O Ba O Ti O O Ba O Ti O O Ba O Ti O O Ba O Ti O O Ba O Ti O O Ba O Ti O O Ba O Ti O O Ba O Ti O O Ba O Ti O O Ba O Ti O O Ba O Ti O O Ba O Ti O O Ba O Ti O O Ba O Ti O O Ba O Ti O O Ba O Ti O O Ba O Ti O O", "substrate_atoms": 84, "positions_from_the_learned_potential_A": [[-4.47, 2.58, 6.71], [-4.47, 0.0, 7.39], [-2.23, 1.29, 8.38], [-4.47, 0.0, 10.16], [-2.23, 1.29, 11.1], [-4.47, 2.58, 11.99], [-2.24, 1.29, 13.82], [-4.47, 2.58, 14.73], [-4.47, 7.74, 15.64], [-4.47, 2.58, 17.47], [-4.47, 7.74, 18.38], [-2.24, 1.29, 19.29], [-4.47, 7.74, 21.12], [-2.24, 1.29, 22.03], [-4.47, 2.58, 22.94], [-2.24, 1.29, 24.77], [-4.47, 2.61, 25.57], [-4.46, 0.06, 26.56], [-4.64, 2.68, 28.15], [-4.43, 0.29, 29.23], [-2.04, 1.28, 29.8], [-6.71, 6.45, 6.71], [-6.71, 3.87, 7.39], [-4.47, 5.16, 8.38], [-6.7, 3.87, 10.16], [-4.47, 5.16, 11.1], [-6.71, 6.45, 11.99], [-4.47, 5.16, 13.82], [-6.71, 6.45, 14.73], [-6.71, 3.87, 15.64], [-6.71, 6.45, 17.47], [-6.71, 3.87, 18.38], [-4.47, 5.16, 19.29], [-6.71, 3.87, 21.12], [-4.47, 5.16, 22.03], [-6.71, 6.45, 22.94], [-4.47, 5.16, 24.77], [-6.7, 6.5, 25.65], [-6.77, 4.03, 26.63], [-6.57, 6.55, 28.55], [-6.59, 4.02, 29.34], [-4.31, 6.14, 30.96], [-8.94, 2.58, 6.71], [-8.94, 0.0, 7.39], [-6.7, 1.29, 8.38], [-8.94, 0.0, 10.16], [-6.7, 1.29, 11.1], [-0.0, 2.58, 11.99], [-6.71, 1.29, 13.82], [-8.94, 2.58, 14.73], [0.0, 0.0, 15.64], [-8.94, 2.58, 17.47], [0.0, 0.0, 18.38], [-6.71, 1.29, 19.29], [0.0, 0.0, 21.12], [-6.71, 1.29, 22.03], [-8.94, 2.58, 22.94], [-6.71, 1.29, 24.77], [-8.92, 2.54, 25.73], [-0.05, 7.62, 26.65], [-8.25, 2.19, 28.5], [-0.0, 7.49, 29.4], [-4.49, 2.72, 30.9], [-2.23, 6.45, 6.71], [-2.23, 3.87, 7.39], [-8.94, 5.16, 8.38], [-2.23, 3.87, 10.16], [-8.94, 5.16, 11.1], [-2.24, 6.45, 11.99], [-0.0, 5.16, 13.82], [-2.24, 6.45, 14.73], [-2.24, 3.87, 15.64], [-2.24, 6.45, 17.47], [-2.24, 3.87, 18.38], [-0.0, 5.16, 19.29], [-2.24, 3.87, 21.12], [0.0, 5.16, 22.03], [-2.24, 6.45, 22.94], [0.0, 5.16, 24.77], [-2.25, 6.41, 25.66], [-2.18, 3.79, 26.68], [-2.41, 6.43, 28.4], [-2.55, 3.87, 29.41], [-0.14, 4.9, 29.79], [-7.39, 1.12, 50.78], [-2.87, 3.06, 50.89], [-1.42, 3.06, 49.96], [-0.99, 4.99, 50.23], [-5.85, 3.06, 50.03], [-4.01, 1.12, 49.38], [-8.33, 3.05, 49.22], [-6.67, 3.05, 48.26], [-6.59, 4.99, 48.25], [-2.13, 3.05, 48.28], [-0.38, 1.12, 47.32], [-4.8, 3.05, 47.37], [-3.2, 3.06, 46.45], [-3.02, 4.99, 46.49], [-7.51, 3.05, 46.47], [-5.8, 1.12, 45.54], [-1.23, 3.05, 45.54], [-8.57, 3.06, 44.59], [-8.37, 4.99, 44.67], [-3.93, 3.05, 44.71], [-2.23, 1.12, 43.71], [-6.59, 3.05, 43.72], [-4.99, 3.06, 42.77], [-4.79, 4.99, 42.84], [-0.36, 3.05, 42.89], [-7.59, 1.12, 41.89], [-3.02, 3.05, 41.89], [-1.41, 3.06, 40.94], [-1.22, 4.99, 41.02], [-5.72, 3.05, 41.06], [-4.01, 1.12, 40.06], [-8.38, 3.05, 40.07], [-6.78, 3.06, 39.12], [-6.58, 4.99, 39.19], [-2.15, 3.05, 39.24], [-0.44, 1.12, 38.24], [-4.8, 3.05, 38.24], [-3.2, 3.06, 37.29], [-3.01, 4.99, 37.37], [-7.51, 3.05, 37.41], [-5.81, 1.12, 36.47], [-1.23, 3.05, 36.35], [-8.52, 3.04, 35.45], [-8.42, 5.01, 35.45], [-3.92, 3.03, 35.59], [-2.22, 1.12, 34.61], [-6.66, 3.04, 34.71], [-5.0, 3.07, 33.82], [-4.85, 4.97, 33.92], [-0.4, 3.05, 33.6], [-7.47, 1.09, 32.44], [-3.19, 3.15, 32.69], [-1.56, 3.15, 31.99], [-0.88, 5.03, 31.7], [-5.83, 2.98, 32.21], [-7.39, 4.99, 50.78], [-2.87, 6.93, 50.89], [-1.42, 6.93, 49.96], [-0.99, 1.12, 50.23], [-5.85, 6.93, 50.03], [-4.01, 4.99, 49.38], [-8.33, 6.92, 49.22], [-6.67, 6.93, 48.26], [-6.59, 1.12, 48.25], [-2.13, 6.93, 48.28], [-0.38, 4.99, 47.32], [-4.8, 6.92, 47.37], [-3.2, 6.93, 46.45], [-3.02, 1.12, 46.49], [-7.51, 6.93, 46.47], [-5.8, 4.99, 45.54], [-1.23, 6.92, 45.54], [-8.57, 6.93, 44.59], [-8.37, 1.12, 44.67], [-3.93, 6.92, 44.71], [-2.23, 4.99, 43.71], [-6.59, 6.92, 43.72], [-4.99, 6.93, 42.77], [-4.79, 1.12, 42.84], [-0.36, 6.92, 42.89], [-7.59, 4.99, 41.89], [-3.02, 6.92, 41.89], [-1.41, 6.93, 40.94], [-1.22, 1.12, 41.02], [-5.72, 6.92, 41.06], [-4.01, 4.99, 40.06], [-8.38, 6.92, 40.07], [-6.78, 6.93, 39.12], [-6.58, 1.12, 39.19], [-2.15, 6.92, 39.24], [-0.44, 4.99, 38.24], [-4.8, 6.92, 38.24], [-3.2, 6.93, 37.29], [-3.01, 1.12, 37.37], [-7.51, 6.92, 37.41], [-5.81, 4.99, 36.49], [-1.22, 6.93, 36.35], [-8.48, 6.94, 35.53], [-8.43, 1.12, 35.48], [-3.91, 6.92, 35.58], [-2.23, 5.01, 34.66], [-6.65, 6.95, 34.65], [-5.0, 6.95, 33.75], [-4.8, 1.08, 33.84], [-0.37, 7.0, 33.55], [-7.45, 4.96, 32.8], [-3.04, 6.71, 32.52], [-1.34, 6.92, 31.95], [-1.39, 1.24, 31.76], [-5.75, 6.8, 32.11]], "relaxed_positions_A": [[-4.47, 2.58, 6.71], [-4.47, 0.0, 7.39], [-2.23, 1.29, 8.38], [-4.47, 0.0, 10.16], [-2.23, 1.29, 11.1], [-4.47, 2.58, 11.99], [-2.24, 1.29, 13.82], [-4.47, 2.58, 14.73], [-4.47, 7.74, 15.64], [-4.47, 2.58, 17.47], [-4.47, 7.74, 18.38], [-2.24, 1.29, 19.29], [-4.47, 7.74, 21.12], [-2.24, 1.29, 22.03], [-4.47, 2.58, 22.94], [-2.24, 1.29, 24.77], [-4.47, 2.61, 25.57], [-4.46, 0.04, 26.58], [-4.59, 2.69, 28.12], [-4.45, 0.3, 29.28], [-2.09, 1.33, 29.93], [-6.71, 6.45, 6.71], [-6.71, 3.87, 7.39], [-4.47, 5.16, 8.38], [-6.7, 3.87, 10.16], [-4.47, 5.16, 11.1], [-6.71, 6.45, 11.99], [-4.47, 5.16, 13.82], [-6.71, 6.45, 14.73], [-6.71, 3.87, 15.64], [-6.71, 6.45, 17.47], [-6.71, 3.87, 18.38], [-4.47, 5.16, 19.29], [-6.71, 3.87, 21.12], [-4.47, 5.16, 22.03], [-6.71, 6.45, 22.94], [-4.47, 5.16, 24.77], [-6.7, 6.49, 25.68], [-6.77, 3.99, 26.62], [-6.57, 6.55, 28.62], [-6.63, 3.98, 29.36], [-4.12, 6.22, 31.11], [-8.94, 2.58, 6.71], [-8.94, 0.0, 7.39], [-6.7, 1.29, 8.38], [-8.94, 0.0, 10.16], [-6.7, 1.29, 11.1], [0.0, 2.58, 11.99], [-6.71, 1.29, 13.82], [-8.94, 2.58, 14.73], [0.0, 0.0, 15.64], [-8.94, 2.58, 17.47], [0.0, 0.0, 18.38], [-6.71, 1.29, 19.29], [0.0, 0.0, 21.12], [-6.71, 1.29, 22.03], [-8.94, 2.58, 22.94], [-6.71, 1.29, 24.77], [-8.93, 2.54, 25.75], [-0.03, 7.62, 26.67], [-8.43, 2.26, 28.54], [-0.02, 7.54, 29.45], [-4.68, 2.75, 30.77], [-2.23, 6.45, 6.71], [-2.23, 3.87, 7.39], [-8.94, 5.16, 8.38], [-2.23, 3.87, 10.16], [-8.94, 5.16, 11.1], [-2.24, 6.45, 11.99], [0.0, 5.16, 13.82], [-2.24, 6.45, 14.73], [-2.24, 3.87, 15.64], [-2.24, 6.45, 17.47], [-2.24, 3.87, 18.38], [0.0, 5.16, 19.29], [-2.24, 3.87, 21.12], [0.0, 5.16, 22.03], [-2.24, 6.45, 22.94], [0.0, 5.16, 24.77], [-2.25, 6.41, 25.69], [-2.17, 3.82, 26.7], [-2.39, 6.46, 28.45], [-2.55, 3.93, 29.5], [-0.1, 4.97, 29.87], [-7.08, 1.19, 50.98], [-2.47, 3.13, 51.1], [-1.04, 3.13, 50.14], [-0.64, 5.06, 50.37], [-5.49, 3.13, 50.22], [-3.63, 1.19, 49.6], [-7.98, 3.13, 49.42], [-6.27, 3.13, 48.48], [-6.25, 5.06, 48.44], [-1.79, 3.13, 48.46], [-0.01, 1.19, 47.53], [-4.45, 3.13, 47.57], [-2.8, 3.13, 46.65], [-2.68, 5.06, 46.67], [-7.18, 3.13, 46.65], [-5.43, 1.19, 45.76], [-0.89, 3.13, 45.74], [-8.16, 3.13, 44.86], [-8.04, 5.06, 44.85], [-3.6, 3.13, 44.87], [-1.82, 1.19, 43.94], [-6.22, 3.13, 43.92], [-4.54, 3.13, 43.09], [-4.46, 5.06, 43.02], [0.0, 3.12, 43.08], [-7.22, 1.19, 42.17], [-2.66, 3.13, 42.12], [-1.0, 3.13, 41.22], [-0.87, 5.06, 41.25], [-5.39, 3.12, 41.2], [-3.6, 1.19, 40.32], [-8.01, 3.12, 40.31], [-6.3, 3.12, 39.54], [-6.27, 5.06, 39.38], [-1.77, 3.13, 39.48], [-0.06, 1.19, 38.54], [-4.47, 3.13, 38.51], [-2.79, 3.12, 37.56], [-2.66, 5.06, 37.63], [-7.25, 3.13, 37.54], [-5.41, 1.18, 36.7], [-0.92, 3.12, 36.61], [-8.07, 3.11, 35.9], [-8.14, 5.07, 35.64], [-3.59, 3.1, 35.89], [-1.88, 1.2, 34.84], [-6.35, 3.1, 34.92], [-4.65, 3.15, 34.0], [-4.56, 5.05, 34.18], [-0.14, 3.09, 33.58], [-7.23, 1.18, 32.84], [-2.83, 3.26, 33.13], [-1.34, 3.18, 32.19], [-0.73, 5.09, 31.79], [-5.51, 3.09, 32.42], [-7.08, 5.06, 50.98], [-2.47, 7.0, 51.1], [-1.04, 7.0, 50.14], [-0.64, 1.19, 50.37], [-5.49, 7.0, 50.21], [-3.63, 5.06, 49.6], [-7.98, 7.0, 49.42], [-6.27, 7.0, 48.48], [-6.25, 1.19, 48.44], [-1.79, 7.0, 48.46], [-0.01, 5.06, 47.53], [-4.45, 7.0, 47.56], [-2.8, 7.0, 46.65], [-2.68, 1.19, 46.67], [-7.18, 7.0, 46.65], [-5.43, 5.06, 45.76], [-0.89, 7.0, 45.74], [-8.16, 7.0, 44.86], [-8.04, 1.19, 44.85], [-3.6, 7.0, 44.87], [-1.82, 5.06, 43.94], [-6.22, 7.0, 43.92], [-4.54, 7.0, 43.1], [-4.46, 1.19, 43.02], [0.0, 7.0, 43.08], [-7.21, 5.06, 42.17], [-2.66, 7.0, 42.12], [-1.0, 7.0, 41.22], [-0.87, 1.19, 41.25], [-5.39, 7.0, 41.2], [-3.6, 5.06, 40.32], [-8.01, 7.0, 40.3], [-6.3, 7.0, 39.55], [-6.27, 1.19, 39.38], [-1.77, 6.99, 39.48], [-0.06, 5.06, 38.54], [-4.46, 7.0, 38.49], [-2.8, 7.0, 37.55], [-2.66, 1.19, 37.64], [-7.23, 7.0, 37.53], [-5.42, 5.06, 36.72], [-0.9, 7.0, 36.63], [-8.07, 7.01, 35.92], [-8.14, 1.19, 35.66], [-3.56, 7.0, 35.85], [-1.88, 5.09, 34.89], [-6.36, 7.02, 34.87], [-4.7, 7.0, 33.92], [-4.5, 1.14, 34.07], [-0.17, 7.1, 33.56], [-7.25, 5.02, 33.01], [-2.86, 6.76, 32.69], [-1.16, 6.99, 32.07], [-1.32, 1.31, 31.84], [-5.53, 6.85, 32.33]], "largest_force_eV_per_A": 0.017}, "notes_on_the_results": {"warnings": ["The joined cell has rearranged, moving an atom of Mg in Mg₂Si by 2.5 Å, and another search could end elsewhere.", "The film is thin, and has vacuum above it, so one under an electrode could keep more polarisation. Where the cell is wide enough, it may have lost its field by splitting into columns that are polarised in opposite directions, in a pattern that depends on the cell and can differ between the joined cell and the film alone. The comparison with measurements had nearly rigid films, and doesn't test a freed one.", "The pairs of endings were ranked with nearly rigid films, and another could come first if its film were freed too. The standard errors don't allow for that, or for a tie.", "In r²SCAN+rVV10 the joined cell has next to no gap, so charge may have passed between the crystals, which can keep the film polarised there. Its structure and bonding are less sure for that."], "why_null": "Values of valence_offset_eV, conduction_offset_eV, work_of_separation_J_per_m2, interface_dipole_eV and alignment that aren't known to be sound are left out."}, "run_times": ["structure search with the learned potential PET-MAD and D3 (194 atoms): 481 s on 16 vCPUs (AMD EPYC).", "r²SCAN+rVV10 potentials and edges of a bulk crystal in our DFT code, 2 runs (3 to 5 atoms): 5 to 7 s each on 16 vCPUs (AMD EPYC, Intel Xeon).", "HSE06 band edges of a bulk crystal in our DFT code, 2 runs (3 to 5 atoms): 7 to 14 s each on 16 vCPUs (AMD EPYC, Intel Xeon).", "r²SCAN+rVV10 relaxation of a slab in our DFT code, 5 runs (84 to 194 atoms): 83 to 1,443 s each on 16 vCPUs (AMD EPYC, Intel Xeon).", "r²SCAN+rVV10 single point of a slab in our DFT code, 5 runs (84 to 194 atoms): 82 to 1,057 s each on 16 vCPUs (AMD EPYC, Intel Xeon).", "r²SCAN+rVV10 single point of a slab in our DFT code, 2 runs (194 atoms): 213 to 493 s each on 32 vCPUs (AMD EPYC, Intel Xeon).", "r²SCAN+rVV10 single point of a slab in our DFT code (84 atoms): 94 s on 8 vCPUs (AMD EPYC).", "r²SCAN+rVV10 single point of a slab in our DFT code, 2 runs (110 atoms): 81 to 198 s each on 16 vCPUs (AMD EPYC).", "potentials and band edges of a bulk crystal in our DFT code, in r²SCAN+rVV10, 2 runs (3 to 5 atoms): 5 to 9 s each on 16 vCPUs (AMD EPYC, Intel Xeon).", "r²SCAN+rVV10 relaxation of a slab in our DFT code, by its own optimiser, 2 runs (110 to 194 atoms): 114 to 266 s each on 32 vCPUs (AMD EPYC).", "HSE06 band edges of Mg₂Si, at listed points and over the zone, in our DFT code (3 atoms): 10 s on 16 vCPUs (Intel Xeon).", "HSE06 band edges of BaTiO₃, at listed points and over the zone, in our DFT code (5 atoms): 11 s on 16 vCPUs (AMD EPYC)."]}